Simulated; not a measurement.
{"title": "Ordered monolayers of R–COOH (R = dodecyl) on bare monoclinic ZrO₂(-111)", "method": "Plane-wave PAW DFT in VASP 6.6.1, at 0 K with no vibrations. rev-vdW-DF2 relaxed the structures, and r²SCAN+rVV10, optB88-vdW and BEEF-vdW are single points on those. The three vdW-DFs use VASP's recommended PAW datasets at 500 eV, and r²SCAN+rVV10 harder ones at 600 eV. The single points have real-space projectors, a dipole correction and on a metal a finer mesh of k-points than the relaxations. Smearing is Gaussian, of 0.15 eV on a metal and otherwise 0.03, and energies are extrapolated to none. At each density, rigid molecules with extended chains were packed from random starts, the learned potential PET-MAD-S with D3 relaxed and varied the best of those, and DFT relaxed the lowest few. The free molecule is the lowest of up to four conformers, with its chain extended. A second search on the potential began from the lowest arrangements of the heads and their protons that it had found with ethyl tails.", "known_errors": "This kind of calculation missed our marks against measured monolayers, each of which was compared at its measured density, or else at the one with the lowest energy per molecule. For 33 layers the change of work function was off by 0.5 to 0.6 eV (69 to 87%, by the functional), mostly too negative, which is about as poor as guessing one value. Only 8 of those were measured from a clean face, and there rev-vdW-DF2 was off by 0.4 eV (56%). The tilts of 22 were off by 23° (109%), mostly too large. The thicknesses of 13 were off by 18%, and the densities of 18 by 19%, both mostly too small. The energies are unchecked. A second, harder search of 55 random layers found a packing over 0.1 eV lower for 3 of them, by up to 0.3 eV (16%). It moved their changes of work function, which depend strongly on the packing, by about 0.14 eV (12%) on average, and by up to 1.6 eV. Finer k-points moved 16 layers' energies by at most 0.02 eV (0.3% on average). The layer is a perfect crystal with at most three molecules in its cell, on a flat face. So small a cell can space the heads unevenly, which overstates a layer's crowding. A real layer has disordered chains, domains and pinholes, and may rebuild the face, as thiolates do on Cu, Ag and Au by binding adatoms. The search started from the stated form of the head, with acidic protons free to move, so another form may be lower. No barrier to forming the layer, or to its falling apart, was calculated. The energies leave out the entropy that a gas loses on binding, and any solvent, so they don't by themselves say which density forms. ", "face": {"name": "bare monoclinic ZrO₂(-111)", "made": "The slab was cut from the bulk crystal, with 3 trilayers, of which the lowest is held. Its back is bare and relaxed. It keeps the lattice constants of r²SCAN+rVV10, and was relaxed again in each layer's own cell."}, "molecule": {"formula": "C₁₃H₂₆O₂", "smiles": "OC(=O)CCCCCCCCCCCC", "R": "dodecyl"}, "equation": "R–COOH → RCOO* + H*", "notation": "* marks what is on the face, and a negative energy is downhill from the clean face and the gas. The H* is on one of the face's anions. A tilt is from the face's normal, and the thickness runs from the clean face's highest atom to each molecule's highest, both other than H, and is averaged over the cell's molecules. The change of work function is that of the vacuum level over the face, against that under the slab. It leaves out band bending.", "layers": [{"molecules_per_nm²": 4.51, "area_per_molecule_Å²": 22.2, "molecules_in_the_cell": 2, "k_points": "3×3", "energy_of_the_equation_per_molecule_eV": {"rev-vdW-DF2": -2.83, "r²SCAN+rVV10": -3.06, "optB88-vdW": -3.37, "BEEF-vdW": -2.13}, "energy_per_area_in_rev-vdW-DF2_eV_per_nm²": -12.8, "change_of_work_function_eV": {"rev-vdW-DF2": -1.31, "r²SCAN+rVV10": -1.28, "optB88-vdW": -1.29, "BEEF-vdW": -1.18}, "tilt_of_each_tail_degrees": [42, 43], "thickness_Å": 13.2, "gauche_bonds_within_the_cell's_tails": 0, "each_molecule's_bonds_to_the_face_Å": ["O–Zr 2.26", "O–Zr 2.17, O–Zr 2.22"], "packings_relaxed_with_the_potential": 476, "DFT's_other_packings_above_it_eV_per_molecule": [0.18]}, {"molecules_per_nm²": 2.25, "area_per_molecule_Å²": 44.3, "molecules_in_the_cell": 1, "k_points": "3×3", "energy_of_the_equation_per_molecule_eV": {"rev-vdW-DF2": -3.21, "r²SCAN+rVV10": -3.52, "optB88-vdW": -3.74, "BEEF-vdW": -2.57}, "energy_per_area_in_rev-vdW-DF2_eV_per_nm²": -7.2, "change_of_work_function_eV": {"rev-vdW-DF2": -0.71, "r²SCAN+rVV10": -0.7, "optB88-vdW": -0.71, "BEEF-vdW": -0.63}, "tilt_of_each_tail_degrees": [68], "thickness_Å": 7.3, "gauche_bonds_within_the_cell's_tails": 0, "each_molecule's_bonds_to_the_face_Å": ["O–Zr 2.21, O–Zr 2.28"], "packings_relaxed_with_the_potential": 236, "DFT's_other_packings_above_it_eV_per_molecule": [0.05, 0.1]}], "between_the_densities": {"molecules_per_nm²_with_the_lowest_energy_per_molecule": {"rev-vdW-DF2": 2.25, "r²SCAN+rVV10": 2.25, "optB88-vdW": 2.25, "BEEF-vdW": 2.25}, "one_density_is_within_0.05_eV_of_the_lowest_in_every_method": true, "energy_of_each_added_molecule_eV": {"from 2.25 to 4.51 per nm²": {"rev-vdW-DF2": -2.5, "r²SCAN+rVV10": -2.6, "optB88-vdW": -3.0, "BEEF-vdW": -1.7}}, "note": "An added molecule's energy is a small difference between two layers, which magnifies their errors several times."}, "structure_of_one_layer": {"molecules_per_nm²": 4.51, "cell_Å": [[6.32, 3.705, 0.0], [-5.65, 3.705, 0.0], [0.0, 0.0, 48.0]], "atoms_Å": ["O -3.97 3.23 1.00 held", "O 5.03 4.15 1.45 held", "O -1.21 4.24 1.54 held", "Zr -2.44 2.35 1.90 held", "O 2.58 4.36 1.93 held", "Zr 3.83 2.60 2.15 held", "Zr 0.66 3.83 2.43 held", "O 1.80 2.03 2.14 held", "Zr 0.59 0.35 2.43 held", "O 0.23 5.85 2.95 held", "O -0.56 2.26 3.15 held", "O -3.38 3.10 3.50 held", "O 3.77 2.97 4.14", "O 1.05 3.92 4.53", "O 0.24 0.31 4.75", "Zr -0.11 5.78 5.08", "O -1.40 4.16 5.22", "Zr -0.27 2.31 5.32", "Zr -3.36 3.57 5.51", "O -2.22 1.73 5.62", "Zr 2.82 3.85 5.78", "O 1.80 1.88 6.05", "O 1.67 5.69 6.31", "O 4.51 2.90 6.67", "O -0.23 2.78 7.38", "O -3.00 3.70 7.72", "O 2.46 3.74 7.92", "Zr 1.48 1.77 8.19", "O 0.19 0.19 8.30", "Zr 2.00 5.76 8.48", "Zr 4.55 3.37 8.71", "O 0.04 5.16 8.77", "Zr -1.25 3.56 9.03", "O -2.30 1.65 9.15", "O -2.44 5.45 9.51", "O 0.50 2.56 9.87", "O 4.24 -0.15 11.28", "C 3.59 0.48 12.18", "O 2.79 1.45 11.93", "C 3.79 0.11 13.64", "C 4.61 -1.15 13.94", "C 4.71 -1.38 15.46", "C 5.51 -2.62 15.86", "C 5.60 -2.81 17.38", "C 6.39 -4.06 17.80", "C 6.49 -4.24 19.31", "C 7.27 -5.49 19.73", "C 7.36 -5.68 21.25", "C 8.14 -6.93 21.67", "C 8.23 -7.11 23.19", "C 9.00 -8.37 23.60", "H 4.25 0.99 14.12", "H 2.79 0.04 14.09", "H 4.14 -2.02 13.45", "H 5.62 -1.06 13.51", "H 3.69 -1.46 15.88", "H 5.16 -0.49 15.93", "H 6.53 -2.56 15.44", "H 5.05 -3.52 15.41", "H 6.07 -1.92 17.83", "H 4.58 -2.86 17.80", "H 7.41 -4.02 17.37", "H 5.92 -4.96 17.35", "H 5.47 -4.29 19.74", "H 6.95 -3.35 19.76", "H 6.80 -6.39 19.28", "H 8.29 -5.44 19.31", "H 6.34 -5.72 21.68", "H 7.83 -4.78 21.70", "H 7.66 -7.82 21.22", "H 9.16 -6.89 21.24", "H 8.71 -6.22 23.63", "H 7.21 -7.15 23.61", "H 9.05 -8.47 24.70", "H 10.04 -8.34 23.22", "H 8.53 -9.28 23.20", "O -0.35 7.02 10.80", "C 0.76 6.61 11.27", "O 1.79 6.32 10.57", "C 0.88 6.43 12.76", "C 1.67 5.16 13.11", "C 1.77 4.93 14.61", "C 2.57 3.68 14.98", "C 2.67 3.46 16.49", "C 3.46 2.22 16.88", "C 3.57 2.02 18.39", "C 4.35 0.77 18.78", "C 4.45 0.57 20.29", "C 5.23 -0.68 20.70", "C 5.33 -0.87 22.21", "C 6.11 -2.13 22.60", "H 1.40 7.32 13.16", "H -0.13 6.42 13.20", "H 1.18 4.29 12.63", "H 2.67 5.22 12.66", "H 0.76 4.86 15.05", "H 2.24 5.82 15.09", "H 3.59 3.76 14.55", "H 2.11 2.80 14.49", "H 3.13 4.35 16.96", "H 1.65 3.40 16.92", "H 4.48 2.28 16.44", "H 2.99 1.32 16.42", "H 2.55 1.97 18.82", "H 4.04 2.91 18.84", "H 3.88 -0.12 18.33", "H 5.37 0.82 18.35", "H 3.43 0.52 20.72", "H 4.92 1.47 20.75", "H 4.76 -1.57 20.24", "H 6.25 -0.63 20.27", "H 5.81 0.02 22.66", "H 4.31 -0.91 22.64", "H 6.17 -2.25 23.69", "H 7.14 -2.10 22.21", "H 5.63 -3.03 22.19", "H -2.66 5.43 10.58", "H 0.48 2.36 10.82"]}, "run_times": ["rev-vdW-DF2 relaxation of a molecule in VASP, with the learned potential PET-MAD-S choosing the steps, 2 runs (41 atoms): 335 to 336 s each on 32 vCPUs (AMD EPYC).", "single points of a molecule in VASP, in rev-vdW-DF2, optB88-vdW, BEEF-vdW (41 atoms): 373 s on 32 vCPUs (AMD EPYC).", "single points of a molecule in VASP, in r²SCAN+rVV10 (41 atoms): 443 s on 32 vCPUs (AMD EPYC).", "search over packings with the learned potential PET-MAD-S and D3, 6 runs (58 to 118 atoms): 564 to 1,045 s each on 32 vCPUs (AMD EPYC, Intel Xeon).", "rev-vdW-DF2 relaxation in VASP, with the learned potential PET-MAD-S choosing the steps, 5 runs (77 to 118 atoms): 664 to 1,137 s each on 32 vCPUs (AMD EPYC, Intel Xeon).", "rev-vdW-DF2 relaxation in VASP, with the learned potential PET-MAD-S choosing the steps, 3 runs (36 atoms): 1,030 to 1,179 s each on 16 vCPUs (AMD EPYC).", "single points in VASP, in rev-vdW-DF2, optB88-vdW, BEEF-vdW, 2 runs (77 to 118 atoms): 668 to 870 s each on 32 vCPUs (AMD EPYC).", "single points in VASP, in r²SCAN+rVV10, 3 runs (36 to 118 atoms): 690 to 1,096 s each on 32 vCPUs (AMD EPYC, Intel Xeon).", "single points in VASP, in rev-vdW-DF2, with spin, 2 runs (77 to 118 atoms): 525 to 822 s each on 32 vCPUs (AMD EPYC).", "single points in VASP, in rev-vdW-DF2, optB88-vdW, BEEF-vdW (36 atoms): 792 s on 16 vCPUs (AMD EPYC).", "search over packings with the learned potential PET-MAD-S and D3, 6 runs (47 to 77 atoms): 228 to 612 s each on 16 vCPUs (AMD EPYC)."]}